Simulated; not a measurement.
{"material": "Pnma SrCaSn(001) on I-42d MgGeP₂(110)", "family": "junctions of semiconductors and insulators", "design": {"substrate": "MgGeP2", "film": "SrCaSn", "fit": 1}, "method": "One abrupt interface between two stoichiometric slabs in vacuum, at 0 K, with the film strained to the substrate. Indices are on the axes of each space group's standard setting. Each crystal was relaxed beforehand in r²SCAN+rVV10 in VASP. The learned potential PET-MAD ranked its faces and endings, and with D3 chose the arrangement, and but for magnetic metals and some other magnets set the film's thinning and inner displacements and each slab's far face, which DFT holds as they are. r²SCAN+rVV10 in our DFT code (PAW, 480 eV, dipole correction) relaxed up to 6 Å on each side of the interface, and the same atoms of each slab alone, for up to three pairs of endings. The values are those of the pair with the highest work of separation less the cost of its two cuts, which is the potential's less what the bare slabs gain in DFT. Band edges are those of the unstrained bulk crystals in HSE06, plus any spin–orbit shift from r²SCAN in VASP, lined up by the atoms' potentials in each slab's middle, and followed to the interface along any field there.", "check_against_measurements": {"summary": "The valence offsets were compared with published measurements on 103 pairs, whatever face was measured, and the conduction offsets on 40, many of them derived from measured gaps. They were 0.91 and 0.93 eV off (root mean square). Half of the valence offsets were within 0.38 eV, but 19 missed by over 1 eV, and the worst by 3.9 eV. Sorted afterwards, those with a face that is said to be made neutral by a partly filled plane, or with a warning of a field, did no better than predicting no change, and those with a gap of over 6 eV were about 1.2 eV off. The work and the dipole are unchecked. About a fifth of the library was added after this comparison: most of its magnets, ordered alloys and semimetals, every crystal of over 24 atoms, and those with Pr, Nd or a noble gas.", "properties": {"valence offset": {"bar": "missed, with a mean error in a change of 0.92 eV, against a bar of 0.35 and 1.76 for predicting no change", "least_change_taken_as_resolved": "0.95 eV"}, "conduction offset": {"bar": "missed, with a mean error in a change of 0.70 eV, against a bar of 0.35 and 1.42 for predicting no change", "least_change_taken_as_resolved": "0.95 eV"}}}, "known_limit": "Our DFT code often warns that a k-mesh, which is shifted off Γ, lacks the crystal's symmetry. For 107 bulk crystals with that warning, the HSE06 gaps were within 0.1 eV of VASP's. Its effect on the slabs is untested.", "warnings": ["Nothing tests how far the two crystals would react in time, or whether this interface could be grown. Other faces, endings or oxygen contents can give very different values."], "caution": "Some of these results are doubtful; see the notes after them.", "substrate": {"formula": "MgGeP2", "space_group": "I-42d", "lattice_lengths_A": [5.746, 5.746, 10.588], "face": "(110)", "cells_in_the_ending": 1, "outer_planes_before_relaxing": "MgGeP₂, MgGeP₂ at 2.2 Å", "on_the_relaxed_bare_face": "each element's outermost atom lies at a depth of 0.0 Å for P, 0.7 Å for Mg and 0.8 Å for Ge", "hse06_gap_eV": 2.09, "r2scan_rvv10_gap_without_spin_orbit_coupling_eV": 1.67, "spin_orbit_coupling_included": true, "bare_ionisation_energy_eV": 5.79, "bare_electron_affinity_eV": 3.71}, "film": {"formula": "SrCaSn", "space_group": "Pnma", "lattice_lengths_A": [8.417, 5.141, 9.607], "face": "(001)", "cells_in_the_ending": 1, "outer_planes_before_relaxing": "Sr, Sn at 0.7 Å, Ca at 1.1 Å, Ca at 2.4 Å", "on_the_relaxed_bare_face": "each element's outermost atom lies at a depth of 0.0 Å for Sr, 0.8 Å for Sn and 0.9 Å for Ca", "note": "The lattice lengths are the unstrained crystal's, and the bare levels the strained film's.", "hse06_gap_eV": 0.62, "r2scan_rvv10_gap_without_spin_orbit_coupling_eV": 0.57, "spin_orbit_coupling_included": true, "bare_ionisation_energy_eV": 2.7, "bare_electron_affinity_eV": 2.08}, "fit": "2 cells of SrCaSn(001) on 2 of MgGeP₂(110), with [100] along [1-10], in 86.0 Å² and 132 atoms; the film is strained by +3.0% and −3.5% in the plane and −0.1% along its normal", "values": {"valence_offset_eV": 1.64, "conduction_offset_eV": 0.17, "work_of_separation_J_per_m2": 1.27, "shortest_distance_across_A": 2.68, "interface_dipole_eV": -1.45, "alignment": "staggered (type II), with the lower conduction edge in MgGeP₂ and the higher valence edge in SrCaSn"}, "standard_errors": {}, "definitions": {"valence_offset_eV": "The film's valence edge less the substrate's.", "conduction_offset_eV": "The film's conduction edge less the substrate's.", "work_of_separation_J_per_m2": "The energy to part the interface into two relaxed slabs, with the film still strained.", "shortest_distance_across_A": "The shortest distance between an atom of the substrate and one of the film.", "interface_dipole_eV": "How far joining raises the film's levels against the substrate's, from where a common vacuum level puts them."}, "search": ["the learned potential PET-MAD, with D3's dispersion, relaxed 32 placings, and has a work of separation of 1.38 J/m² for this one", "MgGeP₂ ends, before relaxing and in one cell of its face, in MgGeP₂, MgGeP₂ at 2.2 Å", "SrCaSn ends, before relaxing and in one cell of its face, in Sr, Sn at 0.7 Å, Ca at 1.1 Å, Ca at 2.4 Å"], "other_endings": [], "bonding": "shortest distance across 2.68 Å (Sn–P, the film's atom first); contacts within 1.17 times their covalent radii and 0.7 Å of both atoms' shortest: Sn–P 2.3 per nm² at 2.68–2.72 Å, Sn–Mg 1.2 per nm² at 2.79 Å, Ca–P 3.5 per nm² at 2.79–3.10 Å, Sr–Ge 2.3 per nm² at 3.02–3.67 Å, Sr–P 8.1 per nm² at 3.03–3.53 Å, Ca–Ge 3.5 per nm² at 3.12–3.18 Å, Sr–Mg 2.3 per nm² at 3.32–3.60 Å, Ca–Mg 1.2 per nm² at 3.40 Å", "structure": {"cell_A": [[4.947, 6.446, 0.0], [-8.399, 6.446, 0.0], [0.0, 0.0, 56.0]], "symbols": "P Mg Ge P P Mg Ge P P Mg Ge P P Mg Ge P P Mg Ge P P Mg Ge P P Mg Ge P P Mg Ge P P Mg Ge P P Mg Ge P P Mg Ge P P Mg Ge P P Mg Ge P P Mg Ge P P Mg Ge P P Mg Ge P P Mg Ge P P Mg Ge P Sr Sn Ca Ca Sn Sr Sr Sn Ca Ca Sn Sr Sr Sn Ca Ca Sn Sr Sr Sn Ca Ca Sn Sr Sr Sn Ca Ca Sn Sr Sr Sn Ca Ca Sn Sr Sr Sn Ca Ca Sn Sr Sr Sn Ca Ca Sn Sr Sr Sn Ca Ca Sn Sr Sr Sn Ca Ca Sn Sr", "substrate_atoms": 72, "positions_from_the_learned_potential_A": [[-3.56, 10.29, 7.57], [-1.49, 6.23, 8.24], [-5.46, 9.53, 8.37], [-5.83, 7.29, 7.94], [1.49, 4.1, 9.82], [-0.88, 3.23, 9.87], [1.64, 6.43, 9.95], [-2.83, 7.17, 10.14], [-6.16, 7.14, 11.88], [2.47, 3.22, 12.02], [-1.7, 6.44, 12.04], [-3.54, 10.56, 12.11], [-2.7, 7.35, 13.93], [1.61, 6.45, 14.05], [-0.86, 3.22, 14.05], [1.35, 3.93, 14.17], [-3.71, 10.38, 15.96], [-1.73, 6.45, 16.08], [-5.93, 9.67, 16.08], [-6.04, 7.35, 16.2], [1.5, 4.13, 17.99], [-0.86, 3.22, 18.11], [1.61, 6.45, 18.11], [-2.85, 7.15, 18.23], [-6.13, 7.1, 20.09], [-5.77, 9.62, 20.04], [-1.71, 6.4, 20.09], [-3.42, 10.55, 20.44], [-2.58, 7.2, 22.11], [1.56, 6.4, 22.17], [-0.74, 3.26, 22.04], [1.45, 3.89, 22.11], [-3.98, 10.34, 24.21], [-2.9, 12.25, 22.9], [2.11, 3.14, 24.22], [-6.26, 7.17, 24.29], [-1.84, 3.84, 7.57], [-3.21, 12.67, 8.24], [-3.73, 3.09, 8.37], [0.84, 7.29, 7.94], [-5.18, 4.1, 9.82], [-2.6, 9.67, 9.87], [-5.04, 6.43, 9.95], [3.84, 7.17, 10.14], [0.51, 7.14, 11.88], [0.74, 9.67, 12.02], [-8.38, 6.44, 12.04], [-1.82, 4.12, 12.11], [-0.98, 0.9, 13.93], [-5.06, 6.45, 14.05], [-2.59, 9.67, 14.05], [-0.38, 10.38, 14.17], [-1.99, 3.93, 15.96], [-8.4, 6.45, 16.08], [-4.2, 3.22, 16.08], [0.64, 7.35, 16.2], [-5.18, 4.13, 17.99], [-2.59, 9.67, 18.11], [-5.06, 6.45, 18.11], [3.82, 7.15, 18.23], [0.47, 7.16, 20.02], [0.62, 9.69, 20.22], [-8.38, 6.45, 20.1], [-1.93, 4.11, 20.24], [-1.08, 0.96, 21.96], [-4.94, 6.4, 22.28], [-2.51, 9.48, 22.41], [-0.29, 10.29, 22.56], [-1.54, 3.82, 24.13], [-1.23, 6.37, 24.03], [-3.8, 3.14, 24.46], [1.16, 7.21, 24.62], [1.33, 9.22, 48.43], [-0.41, 2.61, 47.65], [1.48, 5.07, 47.54], [-1.99, 4.9, 46.09], [-0.06, 7.42, 45.85], [3.38, 7.54, 44.97], [0.91, 4.32, 43.79], [-2.55, 4.16, 42.98], [0.45, 8.07, 42.68], [-0.88, 2.0, 41.29], [2.13, 5.91, 40.98], [-1.36, 5.72, 40.19], [1.11, 8.94, 38.97], [-0.35, 2.69, 38.18], [1.6, 5.22, 37.88], [-2.03, 4.84, 36.48], [-0.08, 7.38, 36.18], [3.41, 7.57, 35.39], [0.94, 4.35, 34.17], [-2.55, 4.16, 33.38], [0.45, 8.07, 33.08], [-0.88, 2.0, 31.69], [2.13, 5.91, 31.38], [-1.22, 5.58, 30.4], [1.15, 8.75, 29.29], [-0.36, 2.68, 28.51], [1.11, 4.88, 26.57], [-2.42, 4.7, 26.75], [-0.63, 7.47, 26.56], [-0.89, 1.05, 25.38], [-2.87, 12.44, 48.43], [-4.61, 5.83, 47.65], [-2.72, 8.3, 47.54], [-6.19, 8.12, 46.09], [-4.26, 10.64, 45.85], [-0.82, 10.76, 44.97], [-3.29, 7.55, 43.79], [-6.75, 7.38, 42.98], [-3.75, 11.29, 42.68], [-5.08, 5.23, 41.29], [-2.07, 9.14, 40.98], [-5.56, 8.94, 40.19], [-3.09, 12.17, 38.97], [-4.55, 5.91, 38.18], [-2.6, 8.45, 37.88], [-6.23, 8.07, 36.48], [-4.28, 10.6, 36.18], [-0.79, 10.8, 35.39], [-3.26, 7.58, 34.17], [-6.75, 7.38, 33.38], [-3.75, 11.29, 33.08], [-5.08, 5.23, 31.69], [-2.07, 9.14, 31.38], [-5.7, 9.11, 30.49], [-3.13, 12.3, 29.43], [-4.59, 5.84, 28.69], [-2.7, 8.43, 28.42], [-5.95, 8.05, 26.9], [-4.23, 10.76, 26.89], [-1.22, 10.91, 25.75]], "relaxed_positions_A": [[-3.56, 10.29, 7.57], [-1.49, 6.23, 8.24], [-5.46, 9.53, 8.37], [-5.83, 7.29, 7.94], [1.49, 4.1, 9.82], [-0.88, 3.23, 9.87], [1.64, 6.43, 9.95], [-2.83, 7.17, 10.14], [-6.16, 7.14, 11.88], [2.47, 3.22, 12.02], [-1.7, 6.44, 12.04], [-3.54, 10.56, 12.11], [-2.7, 7.35, 13.93], [1.61, 6.45, 14.05], [-0.86, 3.22, 14.05], [1.35, 3.93, 14.17], [-3.71, 10.38, 15.96], [-1.73, 6.45, 16.08], [-5.93, 9.67, 16.08], [-6.04, 7.35, 16.2], [1.5, 4.13, 17.99], [-0.86, 3.22, 18.11], [1.61, 6.45, 18.11], [-2.85, 7.15, 18.23], [-6.14, 7.1, 20.08], [-5.77, 9.61, 20.05], [-1.71, 6.41, 20.1], [-3.42, 10.53, 20.4], [-2.59, 7.24, 22.1], [1.54, 6.4, 22.19], [-0.73, 3.28, 22.03], [1.46, 3.9, 22.1], [-3.97, 10.39, 24.22], [-2.92, 12.34, 22.98], [2.11, 3.19, 24.24], [-6.23, 7.22, 24.32], [-1.84, 3.84, 7.57], [-3.21, 12.67, 8.24], [-3.73, 3.09, 8.37], [0.84, 7.29, 7.94], [-5.18, 4.1, 9.82], [-2.6, 9.67, 9.87], [-5.04, 6.43, 9.95], [3.84, 7.17, 10.14], [0.51, 7.14, 11.88], [0.74, 9.67, 12.02], [-8.38, 6.44, 12.04], [-1.82, 4.12, 12.11], [-0.98, 0.9, 13.93], [-5.06, 6.45, 14.05], [-2.59, 9.67, 14.05], [-0.38, 10.38, 14.17], [-1.99, 3.93, 15.96], [-8.4, 6.45, 16.08], [-4.2, 3.22, 16.08], [0.64, 7.35, 16.2], [-5.18, 4.13, 17.99], [-2.59, 9.67, 18.11], [-5.06, 6.45, 18.11], [3.82, 7.15, 18.23], [0.48, 7.18, 20.02], [0.63, 9.71, 20.23], [-8.39, 6.43, 20.11], [-1.92, 4.12, 20.23], [-1.09, 0.97, 21.94], [-4.94, 6.42, 22.3], [-2.5, 9.53, 22.42], [-0.28, 10.3, 22.55], [-1.58, 3.84, 24.1], [-1.31, 6.41, 24.07], [-3.81, 3.14, 24.46], [1.11, 7.21, 24.6], [1.32, 9.24, 48.46], [-0.42, 2.63, 47.68], [1.48, 5.09, 47.57], [-1.99, 4.92, 46.12], [-0.06, 7.44, 45.88], [3.37, 7.56, 45.0], [0.9, 4.34, 43.82], [-2.56, 4.18, 43.01], [0.44, 8.09, 42.7], [-0.88, 2.02, 41.31], [2.12, 5.93, 41.0], [-1.37, 5.74, 40.22], [1.11, 8.96, 39.0], [-0.36, 2.7, 38.21], [1.59, 5.24, 37.91], [-2.03, 4.86, 36.51], [-0.08, 7.4, 36.21], [3.4, 7.59, 35.42], [0.93, 4.37, 34.2], [-2.56, 4.18, 33.41], [0.44, 8.09, 33.11], [-0.88, 2.02, 31.72], [2.12, 5.93, 31.41], [-1.24, 5.61, 30.46], [1.14, 8.76, 29.36], [-0.39, 2.68, 28.5], [1.1, 4.9, 26.65], [-2.42, 4.7, 26.8], [-0.68, 7.46, 26.58], [-0.95, 1.09, 25.46], [-2.88, 12.46, 48.46], [-4.62, 5.85, 47.68], [-2.72, 8.32, 47.57], [-6.19, 8.14, 46.12], [-4.26, 10.66, 45.88], [-0.83, 10.78, 45.0], [-3.3, 7.56, 43.82], [-6.76, 7.4, 43.01], [-3.76, 11.31, 42.7], [-5.08, 5.24, 41.31], [-2.08, 9.15, 41.0], [-5.57, 8.96, 40.22], [-3.09, 12.18, 39.0], [-4.56, 5.93, 38.21], [-2.61, 8.46, 37.91], [-6.23, 8.08, 36.51], [-4.28, 10.62, 36.21], [-0.8, 10.81, 35.42], [-3.27, 7.59, 34.2], [-6.76, 7.4, 33.41], [-3.76, 11.31, 33.11], [-5.08, 5.24, 31.72], [-2.08, 9.15, 31.41], [-5.71, 9.12, 30.56], [-3.13, 12.3, 29.51], [-4.58, 5.86, 28.69], [-2.71, 8.46, 28.48], [-5.99, 8.05, 26.97], [-4.24, 10.78, 26.9], [-1.2, 10.93, 25.82]], "largest_force_eV_per_A": 0.016}, "notes_on_the_results": {"warnings": ["The slab of MgGeP₂ carries a field, by which its levels are put 0.13 eV lower at the interface than in its middle. The values are less sure for that.", "The joined cell has next to no gap in r²SCAN, so the offsets depend on how the states there are filled.", "The joined cell has rearranged, moving an atom of Mg in MgGeP₂ by 1.4 Å and an atom of Ca in SrCaSn by 1.8 Å, and another search could end elsewhere."]}, "run_times": ["structure search with the learned potential PET-MAD and D3 (132 atoms): 243 s on 16 vCPUs (AMD EPYC).", "r²SCAN+rVV10 potentials and edges of a bulk crystal in our DFT code, 2 runs (8 to 12 atoms): 5 to 11 s each on 16 vCPUs (AMD EPYC).", "HSE06 band edges of a bulk crystal in our DFT code, 2 runs (8 to 12 atoms): 10 to 14 s each on 16 vCPUs (AMD EPYC).", "r²SCAN+rVV10 relaxation of a slab in our DFT code, 3 runs (60 to 132 atoms): 73 to 464 s each on 16 vCPUs (Intel Xeon).", "r²SCAN+rVV10 single point of a slab in our DFT code, 3 runs (60 to 132 atoms): 43 to 262 s each on 16 vCPUs (Intel Xeon)."]}